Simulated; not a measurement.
{"property": "how strain changes a point defect's energies", "host": "zinc-blende GaP", "formula": "GaP", "defect": "W on a site of Ga", "symbol": "W_Ga", "method": "Plane-wave PAW DFT, in a supercell of 256 sites with one k-point away from Γ, Gaussian smearing of 0.01 eV and no symmetry, at 0 K and without vibrations, dispersion or spin–orbit coupling. Each charge starts from its own lowest site, structure and spin, which a search of many sites, rebonded shapes and random moves had found in r²SCAN and HSE06, without strain. HSE06 relaxed the atoms to 0.005 eV/Å without strain, and to 0.01 at each strain of the series. DD-r²SCAN and r²SCAN each moved the atoms again, without strain. Each method has its own lattice and elastic constants, and its cutoff's middle is 390 eV in HSE06, 450 eV in DD-r²SCAN and 450 eV in r²SCAN. DD-r²SCAN is a dielectric-dependent global hybrid on r²SCAN, whose 10.7% of exact exchange is the inverse of r²SCAN's optical permittivity. G₀W₀ gives only the slope of the host's gap, on r²SCAN's orbitals and lattice and among 6×6×6 k-points. Each relaxed cell was searched for lower electronic states, with an open shell's net spin held. A strained one starts from the unstrained structure and magnetic order, so another form may come lower under strain. Dipoles come from the stress less the perfect supercell's, averaged over the defect's own symmetry. Charged formation energies have Kumagai and Oba's correction, with r²SCAN's static permittivity and its slope in the strain. Their dipoles take the band edge's own slope, in place of the program's estimated offset.", "known_error": "Against measurements, and as a share of their mean size, HSE06 missed the volumes of 12 dopants in Si, Ge, GaAs and diamond by 20% on average, the pressure shifts of 16 levels in Si, Ge, GaAs and InP by 19%, and the traceless dipoles of 6 defects in Si and diamond by 26%, with every clear sign right. Most of those levels' shifts are largely the band's own. No other host was checked, and so no oxide or nitride.", "definitions": "Strain and stress are positive in tension. The conventional cell's a lies along x and its b in the plane of x and y, and tensors are listed as xx, yy, zz, yz, xz and xy. The elastic dipole is minus the formation energy's slope in the strain, with the atoms' chemical potentials fixed. The relaxation volume is that energy's slope in the pressure, where 1 Å³ is 6.24 meV/GPa. It's the crystal's change of volume at a fixed number of sites. An atom's listed neighbours are only its nearest, and may leave out bonds that are over about a tenth longer. A charged defect's values depend on where its electrons go, and have the Fermi level tied to the valence band's top unless they name the conduction band. Where a strain splits either edge, dipoles and slopes take its mean, while the series takes the highest valence state and the lowest conduction one. Under biaxial strain the crystal is a film on the named plane with a free face, and under uniaxial stress a bar along the named direction with free sides, both by linear elasticity. Slopes are for the printed orientation under each equivalent plane or direction. The series takes at each sign the one that lowers the energy most, as if the defect could turn. Each charge is oriented and turned by itself, so the difference of two charges' printed slopes needn't be a level's.", "notes": [], "host_crystal": {"space_group": "F-43m", "a_b_c_Å": {"HSE06": [5.465, 5.465, 5.465], "DD-r²SCAN": [5.444, 5.444, 5.444], "r²SCAN": [5.452, 5.452, 5.452]}, "volume_per_atom_Å3": {"HSE06": 20.4, "DD-r²SCAN": 20.17, "r²SCAN": 20.26}, "bulk_modulus_GPa": {"HSE06": 88, "DD-r²SCAN": 91, "r²SCAN": 88}, "elastic_constants_in_HSE06_GPa": {"C11": 142, "C12": 61, "C44": 72}, "band_gap_eV": {"HSE06": 2.27, "DD-r²SCAN": 2.35, "r²SCAN": 1.85}, "gap_under_pressure_meV_per_GPa": {"HSE06": -20.1, "DD-r²SCAN": -17.8, "r²SCAN": -19.1, "G₀W₀": -13.3}, "dipole_to_add_per_unit_charge_for_the_conduction_band_in_HSE06_eV": [-1.8, -1.8, -1.8, 0.0, 0.0, 0.0]}, "states": [{"charge": 1, "net_spin_μB": 2, "structure_in_HSE06": {"point_group_within_0.04_Å": "-43m", "in_words": "One W has 4 P at 2.36 Å, and lies on a site of Ga, which in the perfect crystal has 4 neighbours at a mean 2.37 Å. The largest moments, in μB, are 1.42 on W.", "nearest_atoms_Å": ["W 0.00 0.00 0.00", "P -1.36 -1.36 -1.36", "P 1.36 1.36 -1.36", "P 1.36 -1.36 1.36", "P -1.36 1.36 1.36"]}, "Bader_charges_and_volumes_in_HSE06": "W +1.16 e and 19.3 Å³; the perfect host's Ga +0.97 e and 14.6 Å³; the perfect host's P -0.97 e and 26.2 Å³", "elastic_dipole_eV": {"HSE06": [2.5, 2.5, 2.5, 0.0, 0.0, 0.0], "DD-r²SCAN": [2.7, 2.7, 2.7, 0.0, 0.0, 0.0], "r²SCAN": [2.6, 2.6, 2.6, 0.0, 0.0, 0.0]}, "relaxation_volume_Å3": {"HSE06": 4.5, "DD-r²SCAN": 4.8, "r²SCAN": 4.8}, "relaxation_volume_with_the_Fermi_level_at_the_conduction_band_Å3": {"HSE06": 1.3, "DD-r²SCAN": 1.9, "r²SCAN": 1.7}, "slopes_of_the_formation_energy": {"meV_per_%_of_biaxial_strain": {"(0 0 1), (0 1 0), (1 0 0)": {"HSE06": -28, "DD-r²SCAN": -31, "r²SCAN": -30}}, "meV_per_%_of_strain_under_uniaxial_stress": {"[1 1 0], [1 -1 0], [1 0 -1], [0 1 1], [0 1 -1], [1 0 1]": {"HSE06": -14, "DD-r²SCAN": -15, "r²SCAN": -15}}}}, {"charge": 0, "net_spin_μB": 1, "structure_in_HSE06": {"point_group_within_0.04_Å": "-42m", "in_words": "One W has 4 P at 2.35 Å, and lies on a site of Ga, which in the perfect crystal has 4 neighbours at a mean 2.37 Å. The largest moments, in μB, are 0.70 on W.", "nearest_atoms_Å": ["W 0.00 0.00 0.00", "P -1.36 -1.36 -1.36", "P 1.36 1.36 -1.36", "P 1.36 -1.36 1.36", "P -1.36 1.36 1.36"]}, "Bader_charges_and_volumes_in_HSE06": "W +1.03 e and 19.6 Å³", "elastic_dipole_eV": {"HSE06": [0.8, 0.8, 2.2, 0.0, 0.0, 0.0], "DD-r²SCAN": [1.0, 1.0, 2.5, 0.0, 0.0, 0.0], "r²SCAN": [0.8, 0.8, 2.4, 0.0, 0.0, 0.0]}, "relaxation_volume_Å3": {"HSE06": 2.3, "DD-r²SCAN": 2.6, "r²SCAN": 2.5}, "slopes_of_the_formation_energy": {"meV_per_%_of_biaxial_strain": {"(0 0 1)": {"HSE06": 3, "DD-r²SCAN": 2, "r²SCAN": 4}, "(0 1 0), (1 0 0)": {"HSE06": -23, "DD-r²SCAN": -26, "r²SCAN": -25}}, "meV_per_%_of_strain_under_uniaxial_stress": {"[1 1 0], [1 -1 0]": {"HSE06": 2, "DD-r²SCAN": 1, "r²SCAN": 2}, "[1 0 -1], [0 1 1], [0 1 -1], [1 0 1]": {"HSE06": -11, "DD-r²SCAN": -13, "r²SCAN": -12}}}}, {"charge": -1, "net_spin_μB": 0, "structure_in_HSE06": {"point_group_within_0.04_Å": "-43m", "in_words": "One W has 4 P at 2.33 Å, and lies on a site of Ga, which in the perfect crystal has 4 neighbours at a mean 2.37 Å.", "nearest_atoms_Å": ["W 0.00 0.00 0.00", "P -1.35 -1.35 -1.35", "P 1.35 1.35 -1.35", "P 1.35 -1.35 1.35", "P -1.35 1.35 1.35"]}, "Bader_charges_and_volumes_in_HSE06": "W +0.90 e and 19.8 Å³", "elastic_dipole_eV": {"HSE06": [0.6, 0.6, 0.6, 0.0, 0.0, 0.0], "DD-r²SCAN": [0.8, 0.8, 0.8, 0.0, 0.0, 0.0], "r²SCAN": [0.7, 0.7, 0.7, 0.0, 0.0, 0.0]}, "relaxation_volume_Å3": {"HSE06": 1.1, "DD-r²SCAN": 1.5, "r²SCAN": 1.2}, "relaxation_volume_with_the_Fermi_level_at_the_conduction_band_Å3": {"HSE06": 4.4, "DD-r²SCAN": 4.3, "r²SCAN": 4.3}, "slopes_of_the_formation_energy": {"meV_per_%_of_biaxial_strain": {"(0 0 1), (0 1 0), (1 0 0)": {"HSE06": -7, "DD-r²SCAN": -10, "r²SCAN": -8}}, "meV_per_%_of_strain_under_uniaxial_stress": {"[1 1 0], [1 -1 0], [1 0 -1], [0 1 1], [0 1 -1], [1 0 1]": {"HSE06": -3, "DD-r²SCAN": -5, "r²SCAN": -4}}}}], "levels": [{"transition": "(+1/0)", "above_the_valence_band_eV": {"HSE06": 1.07, "DD-r²SCAN": 1.11, "r²SCAN": 0.82}, "growth_of_its_distance_from_the_valence_band_meV_per_GPa": {"HSE06": -14, "DD-r²SCAN": -14, "r²SCAN": -15}, "growth_of_its_distance_from_the_conduction_band_meV_per_GPa": {"HSE06": -6, "DD-r²SCAN": -4, "r²SCAN": -5}}, {"transition": "(0/-1)", "above_the_valence_band_eV": {"HSE06": 1.54, "DD-r²SCAN": 1.54, "r²SCAN": 1.2}, "growth_of_its_distance_from_the_valence_band_meV_per_GPa": {"HSE06": -7, "DD-r²SCAN": -7, "r²SCAN": -8}, "growth_of_its_distance_from_the_conduction_band_meV_per_GPa": {"HSE06": -13, "DD-r²SCAN": -11, "r²SCAN": -11}}], "agreement_of_the_methods": "Each of the defect's volumes and slopes has 3 methods. Of the 14 that aren't close to zero, they agree on every sign, and their range is a median 13% of the largest size. They agree on the order of the charges' volumes.", "series_in_HSE06": {"hydrostatic_pressure": {"volume_change_%": [-1.5, 0.0, 1.5], "pressure_GPa": [1.36, 0.0, -1.27], "band_gap_eV": [2.246, 2.271, 2.295], "charge_+1": {"change_in_formation_energy_meV": [38, 0, -35], "the_same_at_the_conduction_band_meV": [13, 0, -11], "mean_distance_from_W_to_its_4_nearest_P_Å": [2.356, 2.364, 2.371]}, "charge_0": {"change_in_formation_energy_meV": [20, 0, -18], "mean_distance_from_W_to_its_4_nearest_P_Å": [2.345, 2.353, 2.36]}, "charge_-1": {"change_in_formation_energy_meV": [10, 0, -10], "mean_distance_from_W_to_its_4_nearest_P_Å": [2.326, 2.334, 2.341]}, "(+1/0)_above_the_valence_band_eV": [1.048, 1.066, 1.084], "(0/-1)_above_the_valence_band_eV": [1.532, 1.541, 1.549]}, "biaxial_strain_on_(0 0 1)_unless_another_is_named": {"strain_%": [-2.0, -1.0, 0.0, 1.0, 2.0], "stress_GPa": [-3.21, -1.55, 0.0, 1.46, 2.82], "volume_change_per_unit_strain": 1.14, "band_gap_eV": [2.046, 2.16, 2.271, 2.114, 1.959], "rise_of_the_valence_top_beyond_its_mean_slope_meV": [81, 38, 0, 71, 139], "what_spin–orbit_coupling_would_add_to_that_rise_meV": [0, 0, 0, -18, -24], "charge_+1": {"change_in_formation_energy_meV": [128, 64, 0, 41, 76], "the_same_at_the_conduction_band_meV": [-97, -46, 0, -116, -236], "mean_distance_from_W_to_its_4_nearest_P_Å": [2.352, 2.358, 2.364, 2.369, 2.375]}, "charge_0": {"plane": ["(0 0 1)", "(0 0 1)", null, "(0 1 0)", "(0 1 0)"], "change_in_formation_energy_meV": [-16, -5, 0, -29, -63], "mean_distance_from_W_to_its_4_nearest_P_Å": [2.343, 2.348, 2.353, 2.359, 2.365]}, "charge_-1": {"change_in_formation_energy_meV": [-73, -32, 0, -80, -158], "mean_distance_from_W_to_its_4_nearest_P_Å": [2.323, 2.328, 2.334, 2.339, 2.345]}, "(+1/0)_above_the_valence_band_eV": [0.922, 0.997, 1.066, 0.996, 0.928], "(0/-1)_above_the_valence_band_eV": [1.484, 1.514, 1.541, 1.491, 1.446]}, "uniaxial_stress_along_[1 1 0]_unless_another_is_named": {"strain_%": [-1.0, 0.0, 1.0], "stress_GPa": [-1.5, 0.0, 1.44], "volume_change_per_unit_strain": 0.56, "band_gap_eV": [2.175, 2.271, 2.183], "rise_of_the_valence_top_beyond_its_mean_slope_meV": [60, 0, 34], "what_spin–orbit_coupling_would_add_to_that_rise_meV": [-17, 0, -6], "charge_+1": {"change_in_formation_energy_meV": [72, 0, 19], "the_same_at_the_conduction_band_meV": [-24, 0, -69], "mean_distance_from_W_to_its_4_nearest_P_Å": [2.361, 2.364, 2.366]}, "charge_0": {"direction": ["[1 1 0]", null, "[1 0 -1]"], "change_in_formation_energy_meV": [-3, 0, -14], "mean_distance_from_W_to_its_4_nearest_P_Å": [2.35, 2.353, 2.356]}, "charge_-1": {"change_in_formation_energy_meV": [-58, 0, -39], "mean_distance_from_W_to_its_4_nearest_P_Å": [2.331, 2.334, 2.336]}, "(+1/0)_above_the_valence_band_eV": [0.991, 1.066, 1.034], "(0/-1)_above_the_valence_band_eV": [1.487, 1.541, 1.516]}}, "run_times": ["HSE06 relaxation and search for lower states of the perfect supercell, in the DFT code (256 atoms): 56 s on one H200.", "HSE06 relaxation and search for lower states, in the DFT code, 3 runs (256 atoms): 70 to 170 s each on one H100.", "HSE06 relaxations and searches for lower states under strain of the perfect supercell, in the DFT code, 4 runs (256 atoms): 92 to 179 s each on one H200.", "HSE06 relaxations and searches for lower states under strain of the perfect supercell, in the DFT code (256 atoms): 179 s on one H100.", "HSE06 relaxations and searches for lower states under strain, in the DFT code, 3 runs (256 atoms): 452 to 1,424 s each on one H100.", "DD-r²SCAN relaxation and search for lower states of the perfect supercell, in the DFT code (256 atoms): 72 s on one H100.", "DD-r²SCAN relaxation and search for lower states, in the DFT code, 3 runs (256 atoms): 82 to 346 s each on one H100.", "r²SCAN relaxation and search for lower states of the perfect supercell, in the DFT code (256 atoms): 176 s on 32 vCPUs (AMD EPYC).", "r²SCAN relaxation and search for lower states, in the DFT code, 3 runs (256 atoms): 181 to 1,125 s each on 32 vCPUs (AMD EPYC, Intel Xeon)."]}